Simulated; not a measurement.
{"property": "ideal tensile strength", "host": "TiB2", "host_structure": "AlB2-type", "load": "tension along [0 0 0 1]", "series": ["Ideal strengths of AlB2-type TiB2", "The ideal strength of AlB2-type crystals in tension along [0 0 0 1]"], "definition": "The crystal is stretched along [0 0 0 1], which is z, with its atoms and the other five stresses relaxed. The x axis is along [2 -1 -1 0]. The ideal strength is the first peak of the true stress against the engineering strain, along a path that keeps the cell's periodicity and the symmetry that the load leaves. It is an upper bound for a crystal with no defects, and real ones usually fail far below it.", "method": "r²SCAN, PBEsol and RPBE each relaxed the crystal and followed its own path, in VASP 6.6.1 (a patched build), in a cell of 3 atoms with 8,000 k-points and Methfessel–Paxton smearing of 0.2 eV. All values are from plane waves to 600 eV and the PAW datasets Ti_sv_GW and B_GW. Stresses were corrected for the basis's Pulay stress. An optimiser of ours relaxed whatever the load's symmetry leaves free, until what was left should change the stress by about 1% or 0.02 GPa, though a point, even the peak, can be some 6% high where the crystal is about to give way. The highest point was then nudged, within that symmetry, and relaxed again more tightly. A fall of under 2% or 0.12 GPa isn't counted as a peak. The peak is the highest calculated point, so its strain can be off by half a step, and its stress can be about 2% low. The runs had no spin, and at the highest stress a start from parallel moments found no lower state. r²SCAN's path was tested near its highest stress, and further back if it was unstable there. The test took the phonons by finite displacements (Phonopy), at the 8 wavevectors of a supercell of 24 atoms with 486 k-points, and long waves in every direction from the elastic constants under that stress. It misses instabilities at other wavevectors, and any that has healed by that strain. Wavevectors are in the conventional cell's reciprocal vectors. A long wave's stiffness isn't given where a phonon at Γ is imaginary. There is no spin–orbit coupling, zero-point motion or temperature.", "known_errors": "On the cases calculated so far, the main method missed its check against published measurements, most of them taken from abstracts or at second hand: the limit in tension should be at least the strength of the best whiskers, nanowires and sheets, and was 2.4 times that at the median of 31 axes. But it was over 10% below in 5, mostly fcc metals along [1 1 0], whose measurements are themselves doubtful. Over all, the order was right in 84% of the pairs whose measurements differ by over 30%. In a sample of cases, a finer k-mesh with less smearing moved most peaks by under 1%, but several metals' by up to 7%. Where a curve pauses, the mesh can also decide whether that pause counts as the first peak, and so change the value severalfold. Single points in a second code, our DFT code, on the same structures gave most peak stresses within 2%, and all over 1 GPa within 6%. A metal's first slope is less certain than its peak. ", "peak_stress_GPa": {"r2SCAN": 63.6, "PBEsol": 66.0, "RPBE": 58.1}, "agreement": "The methods span 7.9 GPa, or 13% of their mean size.", "strain_at_the_peak_percent": {"r2SCAN": 32.5, "PBEsol": 35.0, "RPBE": 32.5}, "how_the_path_ends": {"r2SCAN, PBEsol and RPBE": "The stress passes through a smooth peak."}, "earlier_instability": "In r²SCAN the path becomes unstable at about 25.3% strain and 60.9 GPa, which is 96% of its highest stress, by a soft phonon at Γ. Beyond that the crystal would leave this path. It may fail there, or turn into a less symmetric form that carries more, which wasn't followed.", "peak_stress_over_modulus_under_this_load_r2SCAN": 0.145, "unstrained_crystal": {"space_group": "P6/mmm (191)", "conventional_cell_to_which_the_indices_refer": {"r2SCAN": {"a_ang": 3.025, "c_ang": 3.223, "gamma": 120.0}, "PBEsol": {"a_ang": 3.018, "c_ang": 3.186, "gamma": 120.0}, "RPBE": {"a_ang": 3.048, "c_ang": 3.247, "gamma": 120.0}}, "modulus_under_this_load_from_the_elastic_constants_r2SCAN_GPa": 439, "the_same_from_a_parabola_through_the_path's_first_three_points_r2SCAN_GPa": 439, "structure_r2SCAN": {"cell_ang": [[3.025, 0.0, 0.0], [-1.512, 2.619, 0.0], [0.0, 0.0, 3.223]], "atoms_ang": ["Ti 0.000 0.000 0.000", "B 0.000 1.746 1.611", "B 1.512 0.873 1.611"]}}, "path_r2SCAN": {"columns": ["strain_percent", "stress_GPa", "energy_meV_per_atom", "volume_change_percent", "strain_along_x_percent", "strain_along_y_percent", "the_Ti–B_bond_that_stretches_most_ang"], "rows": ["0.0 | 0.01 | 0.0 | 0.0 | 0.0 | 0.0 | 2.376", "1.0 | 4.32 | 1.2 | 0.7 | -0.1 | -0.1 | 2.385", "2.5 | 10.5 | 7.1 | 1.8 | -0.3 | -0.3 | 2.4", "5.0 | 20.0 | 27.4 | 3.8 | -0.6 | -0.6 | 2.424", "7.5 | 28.6 | 59.5 | 5.8 | -0.8 | -0.8 | 2.45", "10.0 | 36.1 | 101.8 | 7.8 | -1.0 | -1.0 | 2.476", "12.5 | 42.5 | 153.1 | 9.9 | -1.2 | -1.2 | 2.503", "15.0 | 47.9 | 211.8 | 12.0 | -1.3 | -1.3 | 2.53", "17.5 | 52.3 | 276.6 | 14.1 | -1.5 | -1.5 | 2.558", "20.0 | 55.7 | 346.2 | 16.1 | -1.6 | -1.6 | 2.587", "22.5 | 58.5 | 419.6 | 18.2 | -1.8 | -1.8 | 2.615", "25.0 | 60.7 | 496.1 | 20.4 | -1.8 | -1.8 | 2.645", "27.5 | 62.2 | 574.9 | 22.6 | -1.9 | -1.9 | 2.675", "30.0 | 63.2 | 655.0 | 24.7 | -2.0 | -2.0 | 2.705", "32.5 | 63.6 | 736.0 | 26.9 | -2.1 | -2.1 | 2.735", "35.0 | 63.3 | 816.9 | 29.1 | -2.2 | -2.2 | 2.766", "37.5 | 62.5 | 896.9 | 31.1 | -2.4 | -2.4 | 2.796", "40.0 | 61.3 | 975.3 | 33.1 | -2.5 | -2.5 | 2.826"]}, "tests_of_stability_r2SCAN": {"columns": ["strain_percent", "lowest_phonon", "stiffness_of_the_softest_long_wave_GPa"], "rows": ["17.5 | 5.32 THz at q = (0, 0.5, 0.5) | 99.9", "25.0 | 1.35 THz at Γ | 60.4", "27.5 | 3.47i THz at Γ | –"]}, "path_PBEsol_strain_percent_and_stress_GPa": "0.0 0.01; 1.0 4.35; 2.5 10.6; 5.0 20.2; 7.5 28.8; 10.0 36.5; 12.5 43.1; 15.0 48.6; 17.5 53.2; 20.0 56.9; 22.5 59.9; 25.0 62.4; 27.5 64.1; 30.0 65.3; 32.5 66.0; 35.0 66.0; 37.5 65.4; 40.0 64.4", "path_RPBE_strain_percent_and_stress_GPa": "0.0 0.0; 1.0 3.99; 2.5 9.69; 5.0 18.5; 7.5 26.3; 10.0 33.1; 12.5 39.0; 15.0 43.9; 17.5 47.9; 20.0 51.0; 22.5 53.6; 25.0 55.6; 27.5 56.9; 30.0 57.8; 32.5 58.1; 35.0 57.8; 37.5 57.0; 40.0 55.9", "at_the_highest_stress_r2SCAN": {"space_group": "P6/mmm (191)", "stresses_xx_yy_zz_yz_xz_xy_GPa_tension_positive": [-0.01, -0.01, 63.6, 0.0, 0.0, 0.0], "bonds_in_the_cell_with_their_lengths_unstrained_and_here_ang": ["12 Ti–B: 2.38 to 2.73", "3 B–B: 1.75 to 1.71"], "structure": {"cell_ang": [[2.96, 0.0, 0.0], [-1.48, 2.564, 0.0], [0.0, 0.0, 4.27]], "atoms_ang": ["Ti 0.000 0.000 0.000", "B 0.000 1.709 2.135", "B 1.480 0.855 2.135"]}}, "run_times": ["r²SCAN relaxation of the crystal, in VASP (3 atoms): 252 s on 16 vCPUs (Intel Xeon).", "r²SCAN relaxations along the path, in VASP (3 atoms): 585 s on 16 vCPUs (Intel Xeon).", "r²SCAN single point at the peak, and a trial of moments, in VASP (3 atoms): 160 s on 16 vCPUs (AMD EPYC).", "r²SCAN phonons and stiffness of the unstrained crystal, in VASP (24 atoms): 1,337 s on 32 vCPUs (AMD EPYC).", "r²SCAN phonons and stiffness of the strained crystal, in VASP, 3 runs (24 atoms): 1,515 to 2,006 s each on 32 vCPUs (AMD EPYC, Intel Xeon).", "PBEsol relaxation of the crystal, in VASP (3 atoms): 46 s on 16 vCPUs (AMD EPYC).", "PBEsol relaxations along the path, in VASP (3 atoms): 343 s on 16 vCPUs (AMD EPYC).", "RPBE relaxation of the crystal, in VASP (3 atoms): 54 s on 16 vCPUs (AMD EPYC).", "RPBE relaxations along the path, in VASP (3 atoms): 327 s on 16 vCPUs (AMD EPYC)."]}